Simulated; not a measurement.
{"formula": "FrNaHgSe2", "space_group": "Cmme", "property": "effective masses", "method": {"name": "r²SCAN+rVV10 without spin–orbit coupling or phonons, as the bare bands' conductivity masses, averaged over each edge's carriers at 300 K", "program": "The DFT code and BoltzTraP2 26.3.1", "known_error": "In our tests against HSE06 with spin–orbit coupling, r²SCAN's mean masses were 8% off for the electrons of 12 semiconductors and 13% off for the holes of nine, which were mostly too light."}, "notes": ["A carrier's mass is the harmonic mean over directions.", "The distance to the next band is the least at one k-point, among the states within 0.1 eV of the edge.", "Spin–orbit coupling on its heavy atoms can change the masses markedly.", "Coordinates of k are in the reciprocal axes of the conventional cell.", "The remaining notes are on the crystal's structure and ground state.", "Nearly all the compounds of Fr from which the hull is built are copies of like elements' compounds, so a missing competing phase is likelier than usual.", "The gap in r²SCAN+rVV10 is typically 20 to 30% too narrow, by our tests."], "structure": {"cell": {"a": 6.697, "b": 15.258, "c": 6.506}, "sites": [["Fr", "4g", 0, 0.25, 0.2624], ["Na", "4a", 0.25, 0, 0], ["Hg", "4d", 0, 0, 0.5], ["Se", "8m", 0, 0.116, 0.7601]], "relaxed_in": "r²SCAN+rVV10", "starting_structure": "a guess, made by putting other elements into another crystal's structure, with its cell estimated from like compounds, by learned potentials and a fit to DFT's volumes"}, "values": {"electron_mass_mₑ": 0.34, "electron_masses_by_direction_mₑ": {"along b": 0.26, "along c": 0.35, "along a": 0.45}, "electron_density_of_states_mass_mₑ": 0.33, "effective_density_of_conduction_states_at_300_K_per_cm3": 4.8e+18, "conduction_bottom_at": "Γ", "distance_to_the_next_conduction_band_eV": 0.59, "hole_mass_mₑ": 1.7, "hole_masses_by_direction_mₑ": {"along b": 0.97, "along c": 1.5, "along a": 14}, "hole_density_of_states_mass_mₑ": 4.7, "effective_density_of_valence_states_at_300_K_per_cm3": 2.6e+20, "valence_top_at": "zone-boundary point k = (0, 0, 0.5)", "distance_to_the_next_valence_band_eV": 0.02}, "ground_state": {"method": "r²SCAN+rVV10", "program": "dft", "energy_above_hull_meV_per_atom": 0, "magnetic_order": "none"}, "run_times": {"this_property": ["r²SCAN+rVV10 single point with band energies (10 atoms, 36 k-points, bands at 36 k-points): 29 s on 4 vCPUs (Intel Xeon).", "r²SCAN+rVV10 single point with band energies, 5 runs (10 atoms, 36 k-points): from 22 s (bands at 249 k-points) to 49 s (bands at 320 k-points) on 16 vCPUs, summing to 2.6 min.", "BoltzTraP2, band interpolation and Boltzmann transport (10 atoms, 6 bands, 579 irreducible k-points): 12 s on 4 vCPUs (AMD EPYC).", "Together these used 44 vCPU-minutes."]}}